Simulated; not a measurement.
{"title": "Diffusion of Si through Nb₂N, as an interstitial", "series": ["Guests in Nb₂N, between the sites", "Si in conducting nitrides, between the sites"], "method": "Plane-wave PAW DFT in our DFT code, in a neutral periodic cell of the ideal crystal, of fixed size, at 0 K, with no zero-point energy or spin–orbit coupling. The learned potential PET-OMat-S 1.0 proposed starting structures, and gives none of the values. r²SCAN relaxed them with quicker settings: a 2×2×2 k-mesh, a smearing of 0.2 eV, coarser grids, larger cores for a host's late metals, and plane waves that fade out around 390 eV. r²SCAN's energies are single points at those structures, on a 6×6×6 mesh (interpolated from a coarser one) with that cutoff at 510 eV and a search for lower electronic and magnetic states, and are extrapolated from a smearing of 0.1 eV to none. PBEsol, RPBE and optB86b-vdW gave single points on the coarse mesh, with spin only where r²SCAN has moments and with those structures stretched to each one's own lattice, and take r²SCAN's correction for the mesh. HSE06 did likewise at r²SCAN's lattice, for r²SCAN's lowest form and highest saddle alone, though a hybrid on so coarse a mesh is unreliable in a conductor.", "search": "Since a low form had been set aside, a wider search let a displaced atom go about 5.8 Å from the guest, in place of 4.7. That one isn't kept. In the one that is, the potential found 26 forms and tried 108 paths between them. Over all the searches, r²SCAN made 50 relaxations, screened the saddles that could matter by single points, and made 18 climbing-image elastic bands, from bent starts. No saddle's vibrations were calculated. The search lets the guest push out a host atom that stays near, but adds no other defect to the ideal crystal. This is diffusion through the perfect lattice, while in a real film grain boundaries are often much faster.", "definitions": "The migration barrier is the highest saddle of the lowest path found on which the guest can travel without end, over the defect's lowest form. The highest saddle over the guest's own element is the solution energy plus the barrier. The guest comes from diamond-cubic Si. A relaxation volume is by how much the defect would swell the crystal at a fixed shape (which the bulk modulus also assumes), and directions are on the conventional cell's three axes.", "known_errors": "Interstitials' barriers in compounds haven't been checked against measurements. In tests, a final mesh 1.6 times as dense moved 9 barriers by 0.01 eV on average (0.4% of their size, and 0.03 eV at most), and 21 vacancies' formation energies by 0.03 eV on average (1.4% of their size, and 0.13 eV at most). Cells of twice the size moved 14 barriers by 0.09 eV on average (3.0% of their size, and 0.39 eV at most), and 12 vacancies' formation energies by 0.07 eV on average (2.3% of their size, and 0.29 eV at most). VASP in our DFT code's place moved 7 barriers by 0.01 eV on average (0.3% of their size, and 0.02 eV at most), and 4 vacancies' formation energies by 0.01 eV on average (0.3% of their size, and 0.02 eV at most). The search can miss a lower path or form. Of 53 routes that a test searched again, twice as hard and with other potentials, 4 ended with a saddle or a resting form over 0.1 eV lower, and 2 with one that much higher, by up to 23% of the barrier. ", "host": {"name": "Nb₂N", "structure": "ε-Fe₂N type, a hexagonal metal with half its octahedral holes filled", "space_group": "P-31m (162)", "r²SCAN lattice constants, Å": [5.304, 5.304, 4.977], "r²SCAN bulk modulus, GPa": 270, "supercell": "108 sites, at least 11.72 Å from their images", "formation energy, eV per atom": {"r²SCAN": -1.05, "PBEsol": -1.07, "RPBE": -0.81, "optB86b-vdW": -1.05}, "r²SCAN mean Bader charges, e": {"Nb": 0.89, "N": -1.78}, "r²SCAN chemical potentials, in eV from the pure elements'": {"Nb-rich": {"Nb": 0.0, "N": -3.15}, "N-rich": {"Nb": -1.58, "N": 0.0}}}, "values": {"migration barrier, eV": {"r²SCAN": 2.58, "PBEsol": 2.36, "RPBE": 2.38, "optB86b-vdW": 2.3, "HSE06": 2.84}, "solution energy, eV": {"r²SCAN": 3.01, "PBEsol": 3.07, "RPBE": 2.99, "optB86b-vdW": 3.05}, "highest saddle over the guest's own element, eV": {"r²SCAN": 5.59, "PBEsol": 5.43, "RPBE": 5.37, "optB86b-vdW": 5.35}, "directions": "That barrier is for travel within the (0 0 1) plane or any equivalent.", "migration barrier in all three dimensions, eV": {"r²SCAN": 3.26, "PBEsol": 3.15, "RPBE": 2.87, "optB86b-vdW": 3.08}, "with the guest never resting on a host atom's site": {"lowest such form over the lowest of all, eV": {"r²SCAN": 0.72, "PBEsol": 0.6, "RPBE": 0.62, "optB86b-vdW": 0.6}, "migration barrier from that form, eV": {"r²SCAN": 1.87, "PBEsol": 1.76, "RPBE": 1.76, "optB86b-vdW": 1.7}}, "agreement": "r²SCAN, PBEsol, RPBE and optB86b-vdW put the migration barrier from 2.30 to 2.58 eV, a spread of 11% of r²SCAN's value."}, "rates": {"about": "Each is log₁₀ of a rate in s⁻¹, as ν exp(−E/kT) with that functional's energy. ν is 5.8 THz, the frequency in a sine-shaped well of the limiting hop's r²SCAN height, length and mass. That leaves out the entropy and the number of equivalent hops, which can add two or more decades, and an error of 0.1 eV is 0.75 decades at 400 °C.", "one interstitial's passages over the highest saddle": {"100 °C": {"r²SCAN": -22.1, "PBEsol": -19.1, "RPBE": -19.4, "optB86b-vdW": -18.3}, "400 °C": {"r²SCAN": -6.6, "PBEsol": -4.9, "RPBE": -5.1, "optB86b-vdW": -4.4}, "800 °C": {"r²SCAN": 0.6, "PBEsol": 1.7, "RPBE": 1.6, "optB86b-vdW": 2.0}}}, "the lowest form, in r²SCAN": {"form": "The guest is on a site of N, 0.05 Å from its centre. An atom of N (4.0 Å from the guest) lies off the sites, 2.1 Å from an atom of Nb.", "guest's nearest atoms' distances, Å": {"Nb": [2.35, 2.37, 2.37, 2.37, 2.38, 2.38]}, "guest's Bader charge, e": -1.2, "guest's Bader volume, Å³": 16.3, "guest's moment, μB": 0.0, "relaxation volume, Å³": 17.4, "atoms around the guest (x y z from it, Å)": "Nb -1.07 -1.58 -1.36; Nb 0.97 1.74 1.28; Nb -1.89 -0.09 1.42; Nb 1.10 -1.57 1.40; Nb -0.81 1.74 -1.39; Nb 1.96 -0.10 -1.35; N -2.69 -1.52 0.03; N 2.74 -1.53 0.03; N 0.05 3.16 -0.09"}, "the highest saddle, in r²SCAN": {"on a hop in which": "the guest moves 3.06 Å", "guest's nearest atoms' distances, Å": {"Nb": [2.22, 2.22, 2.61, 2.61, 2.62, 2.62], "N": [2.77, 2.77]}, "guest's Bader charge, e": -0.46, "guest's Bader volume, Å³": 14.4, "guest's moment, μB": 0.0, "relaxation volume, Å³": 14.7, "atoms around the guest (x y z from it, Å)": "Nb -0.69 1.19 -1.74; Nb 0.69 -1.19 1.74; Nb -2.17 0.78 1.24; Nb 0.41 2.26 1.24; Nb -0.41 -2.27 -1.24; Nb 2.17 -0.78 -1.24; N -1.38 2.40 -0.02; N 1.39 -2.40 0.02; N -1.36 -0.74 -2.59; N 1.32 0.81 -2.59; N -1.32 -0.81 2.59; N 1.36 0.74 2.59; Nb -3.04 -0.74 -1.25; Nb 2.16 2.26 -1.25; Nb -2.16 -2.27 1.26; Nb 3.04 0.74 1.26"}, "path": {"about": "Energies here are r²SCAN's with the quicker settings, over form A, which is the lowest with the final ones. These hops can be repeated without end, and each round advances the guest by 2.65 Å along [1 0 0] on average.", "forms": {"A": {"energy, eV": 0.0, "form": "The guest is on a site of N, 0.05 Å from its centre. An atom of N (4.0 Å from the guest) lies off the sites, 2.1 Å from an atom of Nb."}, "B": {"energy, eV": 0.77, "form": "The guest lies off the sites, 2.16 Å from the nearest."}}, "hops": [{"from": "B", "to": "B", "in which": "the guest moves 3.06 Å", "top, eV": 2.57}]}, "run_times": ["r²SCAN relaxation of the perfect supercell, in our DFT code (108 atoms): 61 s on 16 vCPUs (AMD EPYC).", "r²SCAN single points at the full cutoff, on the fine mesh with a search for lower electronic states, and on the coarse mesh, in our DFT code, 3 runs (108 to 109 atoms): 679 to 819 s each on 16 vCPUs (AMD EPYC).", "single points in PBEsol, RPBE, optB86b-vdW, in our DFT code (108 atoms): 146 s on 8 vCPUs (AMD EPYC).", "relaxations of a reference crystal or molecule in each functional, in our DFT code, 8 runs (1 to 9 atoms): 6 to 87 s each on 8 vCPUs (AMD EPYC).", "a search for forms and paths with the learned potential PET-OMat-S 1.0, which only proposes structures, 2 runs (109 atoms): 1,041 to 1,366 s each on 8 vCPUs (AMD EPYC, Intel Xeon).", "a stretch of the search for the lowest path, which is many r²SCAN relaxations and elastic bands, in our DFT code, 2 runs (109 atoms): 1,510 to 2,734 s each on 16 vCPUs (AMD EPYC).", "a stretch of the search for the lowest path, which is many r²SCAN relaxations and elastic bands, in our DFT code (109 atoms): 298 s on one H100.", "r²SCAN single points at the full cutoff, on the fine mesh with a search for lower electronic states, and on the coarse mesh, in our DFT code (109 atoms): 37 s on one H100.", "r²SCAN single points at the full cutoff, on the fine mesh with a search for lower electronic states, and on the coarse mesh, in our DFT code (109 atoms): 1,090 s on 32 vCPUs (Intel Xeon).", "single points in PBEsol, RPBE, optB86b-vdW, in our DFT code (109 atoms): 22 s on one H100.", "single points in HSE06, in our DFT code (109 atoms): 52 s on one H100."]}